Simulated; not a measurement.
{"material": "Fm-3m NdTe(100) on P4₁2₁2 SiO₂(001)", "family": "metals on semiconductors and insulators", "design": {"substrate": "SiO2 P4_12_12", "film": "NdTe", "fit": 1}, "method": "One abrupt interface between two stoichiometric slabs in vacuum, at 0 K, with the film strained to the substrate. Indices are on the axes of each space group's standard setting. Each crystal was relaxed beforehand in r²SCAN+rVV10 in VASP. The learned potential PET-MAD ranked its faces and endings, and with D3 chose the arrangement, and but for magnetic metals and some other magnets set the film's thinning and inner displacements and each slab's far face, which DFT holds as they are. r²SCAN+rVV10 in our DFT code (PAW, 480 eV, dipole correction) relaxed up to 6 Å on each side of the interface, and the same atoms of each slab alone, for up to three pairs of endings. The values are those of the pair with the highest work of separation less the cost of its two cuts, which is the potential's less what the bare slabs gain in DFT. That pair's bare substrate is then looked up in a table, made once beforehand, of the slabs that this library's calculations relaxed for the same cut of that face. The lowest in the same cell and on the same k-mesh is taken, unless one on another mesh, or in a smaller cell that tiles this one, is clearly lower. Any with more paired anions is passed over. The table's slab is run as it stands, in this cell and on this k-mesh, and here it's 0.98 J/m² lower than the search's own. So the work of separation, the substrate's bare levels and the dipole are that slab's. The bare film is the search's own, and may not be its lowest. The field that carries the joined cell's band edges to the interface is still fitted with the search's own slab. Band edges are those of the unstrained bulk crystals in HSE06, plus any spin–orbit shift, lined up by the atoms' potentials in each slab's middle, and followed to the interface along any field there.", "check_against_measurements": {"summary": "The barriers were compared with published measurements on 249 pairs, whatever face was measured and with a pair's two barriers related by its measured gap, and were 0.45 eV off for electrons and 0.53 for holes (root mean square), with the largest misses on wide gaps. Their differences between two substrates under one metal beat predicting none, though for electrons only narrowly without the gaps of over 5 eV, but those between two metals on one substrate didn't: they were 0.44 eV off against 0.38, though 70% of those measured at 0.2 eV or more had the right sign. The works were compared with those of 62 pairs, mostly from liquid drops on ceramics or glass and then raised by 28% (the median by which the solid metals' calculated surface energies exceed their liquids' measured surface tensions), and were 0.76 J/m² too high on average, most of all on nitrides, SiC and diamond, and their differences were worse than predicting none (1.04 against 0.54 J/m²). The dipole is unchecked. Where two metals' barriers were calculated to differ by 0.65 eV or more, the measured difference was typically a third of that, so a ranking of metals is the calculation's, and may not hold in real contacts. The 25 electron barriers that were calculated at 0.6 eV or less, with 1.5 eV or more for holes, were 0.5 eV too low on average. About a fifth of the library was added after this comparison: most of its magnets, ordered alloys and semimetals, every crystal of over 24 atoms, and those with Pr, Nd or a noble gas. Eleven electron barriers with those metals, seven of them Cr's, were then 0.77 eV off, or 0.43 without Cr on BN, which was 2.2 eV too low. Three more were stopped unfinished.", "properties": {"electron barrier": {"bar": "missed, with an error in a change of substrate of 0.63 eV, against a bar of 0.40 and 1.31 for predicting no change", "least_change_taken_as_resolved": "0.65 eV"}, "hole barrier": {"bar": "missed, with an error in a change of substrate of 0.80 eV, against a bar of 0.40 and 1.71 for predicting no change", "least_change_taken_as_resolved": "0.8 eV"}}, "failed": {"a barrier's change between two metals on one substrate": "an error of 0.44 eV, against a bar of 0.40 and 0.38 for predicting no change", "work of separation": "an error in a change of 1.04 J/m², against a bar of 0.45 and 0.54 for predicting no change"}}, "known_limit": "Against measurements of liquid metals on crystals with a gap, this method's works of separation did worse than predicting no change. They are those of ideal, clean faces, and can be many times the measured ones, above all on diamond, SiC and nitrides.", "warnings": ["The 4f electrons of Nd are held in the core, as for a trivalent atom, by pslibrary's PAW files with an added f projector that was set by agreement with VASP.", "Nothing tests how far the two crystals would react in time, or whether this interface could be grown. Other faces, endings or oxygen contents can give very different values."], "caution": "Some of these results are doubtful; see the notes after them.", "substrate": {"formula": "SiO2", "space_group": "P4_12_12", "lattice_lengths_A": [4.954, 4.954, 6.855], "face": "(001)", "cells_in_the_ending": 1, "outer_planes_before_relaxing": "O, Si at 1.3 Å, O at 1.7 Å, O at 2.5 Å", "on_the_relaxed_bare_face": "each element's outermost atom lies at a depth of 0.0 Å for O and 1.2 Å for Si", "hse06_gap_eV": 7.56, "r2scan_rvv10_gap_without_spin_orbit_coupling_eV": 6.27, "spin_orbit_coupling_included": false, "bare_ionisation_energy_eV": 9.43, "bare_electron_affinity_eV": 1.87}, "film": {"formula": "NdTe", "space_group": "Fm-3m", "lattice_lengths_A": [6.339, 6.339, 6.339], "face": "(100)", "cells_in_the_ending": 1, "outer_planes_before_relaxing": "NdTe, NdTe at 3.2 Å", "on_the_relaxed_bare_face": "each element's outermost atom lies at a depth of 0.0 Å for Te and 0.6 Å for Nd", "note": "The lattice lengths are the unstrained crystal's, and the bare levels the strained film's.", "bare_work_function_eV": 3.25}, "fit": "5 cells of NdTe(100) on 4 of SiO₂(001), with [031] along [100], in 98.2 Å² and 172 atoms; the film is strained by −1.1% and −1.1% in the plane and +0.5% along its normal", "values": {"electron_barrier_eV": 1.61, "hole_barrier_eV": 5.95, "work_of_separation_J_per_m2": 0.5, "shortest_distance_across_A": 2.18, "interface_dipole_eV": -0.23}, "standard_errors": {}, "definitions": {"electron_barrier_eV": "The substrate's conduction edge less the Fermi level.", "hole_barrier_eV": "The Fermi level less the substrate's valence edge.", "work_of_separation_J_per_m2": "The energy to part the interface into two relaxed slabs, with the film still strained.", "shortest_distance_across_A": "The shortest distance between an atom of the substrate and one of the film.", "interface_dipole_eV": "How far joining raises the film's levels against the substrate's, from where a common vacuum level puts them."}, "search": ["the learned potential PET-MAD, with D3's dispersion, relaxed 32 placings of 2 pairs of endings, and has a work of separation of 1.81 J/m² for this one, against its own bare slabs", "SiO₂ ends, before relaxing and in one cell of its face, in O, Si at 1.3 Å, O at 1.7 Å, O at 2.5 Å", "NdTe ends, before relaxing and in one cell of its face, in NdTe, NdTe at 3.2 Å", "the potential has no spin, and was given La in place of Nd"], "other_endings": ["with SiO₂ ending in O, Si at 0.4 Å, O at 0.9 Å, O at 1.7 Å, the search's own cells rank 0.38 J/m² behind in the same DFT, and that pair was taken no further"], "bonding": "shortest distance across 2.18 Å (Nd–O, the film's atom first); contacts within 1.17 times their covalent radii and 0.7 Å of both atoms' shortest: Nd–O 7.1 per nm² at 2.18–2.89 Å, Nd–Si 1.0 per nm² at 3.35 Å", "structure": {"cell_A": [[9.907, 0.0, 0.0], [0.0, 9.907, 0.0], [0.0, 0.0, 44.8]], "symbols": "O Si O O Si O O Si O O Si O O Si O O Si O O Si O O Si O O Si O O Si O O Si O O Si O O Si O O Si O O Si O O Si O O Si O O Si O O Si O O Si O O Si O O Si O O Si O O Si O O Si O O Si O O Si O O Si O O Si O O Si O O Si O O Si O O Si O O Si O O Si O O Si O O Si O O Si O O Si O O Si O O Si O O Si O O Si O O Si O Nd Te Nd Te Nd Te Nd Te Nd Te Nd Te Nd Te Nd Te Nd Te Nd Te Nd Te Nd Te Nd Te Nd Te Nd Te Nd Te Nd Te Nd Te Nd Te Nd Te", "substrate_atoms": 132, "positions_from_the_learned_potential_A": [[3.04, 1.3, 6.75], [1.91, 0.94, 7.67], [1.26, 4.46, 7.97], [1.22, 1.94, 8.75], [1.5, 3.45, 9.22], [3.04, 3.63, 9.69], [0.56, 3.79, 10.48], [3.99, 3.99, 10.95], [3.77, 0.57, 11.39], [3.65, 3.05, 12.21], [3.44, 1.51, 12.66], [1.91, 1.3, 13.11], [4.38, 1.17, 13.93], [0.96, 0.96, 14.38], [1.17, 4.38, 14.83], [1.3, 1.91, 15.64], [1.51, 3.44, 16.09], [3.05, 3.65, 16.54], [0.57, 3.78, 17.36], [3.99, 3.99, 17.8], [3.78, 0.57, 18.25], [3.65, 3.05, 19.07], [3.44, 1.51, 19.52], [1.95, 1.3, 20.1], [4.41, 1.13, 20.78], [0.98, 1.01, 21.35], [0.96, 4.38, 21.64], [1.27, 2.01, 22.62], [1.36, 3.58, 22.97], [2.86, 4.03, 23.37], [0.35, 3.91, 24.23], [3.97, 4.81, 24.25], [3.89, 4.17, 25.77], [3.04, 6.25, 6.75], [1.91, 5.9, 7.67], [1.26, 9.41, 7.97], [1.22, 6.89, 8.75], [1.5, 8.41, 9.22], [3.04, 8.59, 9.69], [0.56, 8.74, 10.48], [3.99, 8.94, 10.95], [3.77, 5.52, 11.39], [3.65, 8.0, 12.21], [3.44, 6.47, 12.66], [1.91, 6.26, 13.11], [4.38, 6.13, 13.93], [0.96, 5.92, 14.38], [1.17, 9.34, 14.83], [1.3, 6.86, 15.64], [1.51, 8.39, 16.09], [3.05, 8.6, 16.54], [0.57, 8.73, 17.36], [3.99, 8.94, 17.8], [3.78, 5.52, 18.25], [3.65, 8.0, 19.07], [3.44, 6.47, 19.52], [1.9, 6.22, 19.96], [4.36, 6.21, 20.83], [0.91, 5.93, 21.18], [1.24, 9.44, 21.97], [1.3, 6.85, 22.44], [1.5, 8.31, 23.07], [2.98, 8.28, 23.69], [0.48, 8.51, 24.38], [4.03, 7.28, 24.46], [3.78, 7.33, 26.04], [8.0, 1.3, 6.75], [6.86, 0.94, 7.67], [6.21, 4.46, 7.97], [6.18, 1.94, 8.75], [6.46, 3.45, 9.22], [7.99, 3.63, 9.69], [5.51, 3.79, 10.48], [8.94, 3.99, 10.95], [8.72, 0.57, 11.39], [8.6, 3.05, 12.21], [8.39, 1.51, 12.66], [6.86, 1.3, 13.11], [9.34, 1.17, 13.93], [5.92, 0.96, 14.38], [6.13, 4.38, 14.83], [6.26, 1.91, 15.64], [6.47, 3.44, 16.09], [8.0, 3.65, 16.54], [5.52, 3.78, 17.36], [8.94, 3.99, 17.8], [8.73, 0.57, 18.25], [8.6, 3.05, 19.07], [8.39, 1.51, 19.52], [6.9, 1.23, 20.08], [9.38, 1.19, 20.8], [5.91, 0.9, 21.3], [6.03, 4.31, 21.31], [6.2, 1.95, 22.55], [6.42, 3.54, 22.65], [7.93, 3.85, 23.1], [5.46, 4.06, 23.9], [8.78, 4.64, 24.23], [7.91, 4.51, 25.61], [8.0, 6.25, 6.75], [6.86, 5.9, 7.67], [6.21, 9.41, 7.97], [6.18, 6.89, 8.75], [6.46, 8.41, 9.22], [7.99, 8.59, 9.69], [5.51, 8.74, 10.48], [8.94, 8.94, 10.95], [8.72, 5.52, 11.39], [8.6, 8.0, 12.21], [8.39, 6.47, 12.66], [6.86, 6.26, 13.11], [9.34, 6.13, 13.93], [5.92, 5.92, 14.38], [6.13, 9.34, 14.83], [6.26, 6.86, 15.64], [6.47, 8.39, 16.09], [8.0, 8.6, 16.54], [5.52, 8.73, 17.36], [8.94, 8.94, 17.8], [8.73, 5.52, 18.25], [8.6, 8.0, 19.07], [8.39, 6.47, 19.52], [6.81, 6.27, 19.76], [9.26, 6.18, 20.83], [5.93, 5.91, 21.03], [6.12, 9.33, 21.92], [6.5, 6.72, 22.3], [6.51, 8.19, 22.99], [7.95, 8.5, 23.65], [5.45, 8.04, 24.2], [8.91, 7.68, 24.73], [9.05, 6.21, 23.96], [3.46, 1.08, 37.56], [4.45, 8.01, 38.05], [4.45, 8.02, 34.67], [3.46, 1.08, 34.46], [3.46, 1.09, 31.28], [4.45, 8.03, 31.29], [4.45, 8.06, 27.96], [3.41, 1.11, 27.63], [5.44, 5.04, 37.56], [6.44, 2.07, 38.05], [6.44, 2.07, 34.67], [5.44, 5.05, 34.46], [5.44, 5.03, 31.45], [6.42, 2.07, 31.32], [6.06, 3.08, 26.12], [5.52, 5.04, 28.36], [9.41, 3.06, 37.56], [0.49, 0.09, 38.05], [0.49, 0.09, 34.67], [9.41, 3.06, 34.46], [9.4, 3.03, 31.27], [0.51, 0.09, 31.3], [0.36, 9.69, 26.68], [9.41, 2.8, 27.93], [1.48, 7.02, 37.56], [2.47, 4.05, 38.05], [2.47, 4.06, 34.67], [1.48, 7.03, 34.46], [1.47, 7.03, 31.38], [2.46, 4.06, 31.1], [2.49, 4.14, 27.63], [1.33, 7.11, 28.18], [7.43, 9.0, 37.56], [8.42, 6.03, 38.05], [8.42, 6.04, 34.67], [7.42, 9.01, 34.46], [7.44, 9.02, 31.3], [8.41, 6.03, 31.16], [8.37, 6.04, 27.49], [7.42, 9.21, 28.02]], "relaxed_positions_A": [[3.04, 1.3, 6.75], [1.91, 0.94, 7.67], [1.26, 4.46, 7.97], [1.22, 1.94, 8.75], [1.5, 3.45, 9.22], [3.04, 3.63, 9.69], [0.56, 3.79, 10.48], [3.99, 3.99, 10.95], [3.77, 0.57, 11.39], [3.65, 3.05, 12.21], [3.44, 1.51, 12.66], [1.91, 1.3, 13.11], [4.38, 1.17, 13.93], [0.96, 0.96, 14.38], [1.17, 4.38, 14.83], [1.3, 1.91, 15.64], [1.51, 3.44, 16.09], [3.05, 3.65, 16.54], [0.57, 3.78, 17.36], [3.99, 3.99, 17.8], [3.78, 0.57, 18.25], [3.65, 3.05, 19.07], [3.44, 1.51, 19.52], [1.94, 1.3, 20.06], [4.42, 1.13, 20.76], [0.99, 1.03, 21.35], [1.0, 4.4, 21.64], [1.31, 2.04, 22.58], [1.38, 3.6, 22.99], [2.88, 4.07, 23.39], [0.35, 3.91, 24.22], [3.99, 4.81, 24.33], [3.84, 4.22, 25.83], [3.04, 6.25, 6.75], [1.91, 5.9, 7.67], [1.26, 9.41, 7.97], [1.22, 6.89, 8.75], [1.5, 8.41, 9.22], [3.04, 8.59, 9.69], [0.56, 8.74, 10.48], [3.99, 8.94, 10.95], [3.77, 5.52, 11.39], [3.65, 8.0, 12.21], [3.44, 6.47, 12.66], [1.91, 6.26, 13.11], [4.38, 6.13, 13.93], [0.96, 5.92, 14.38], [1.17, 9.34, 14.83], [1.3, 6.86, 15.64], [1.51, 8.39, 16.09], [3.05, 8.6, 16.54], [0.57, 8.73, 17.36], [3.99, 8.94, 17.8], [3.78, 5.52, 18.25], [3.65, 8.0, 19.07], [3.44, 6.47, 19.52], [1.89, 6.22, 19.92], [4.37, 6.21, 20.81], [0.92, 5.94, 21.18], [1.27, 9.47, 21.96], [1.33, 6.89, 22.39], [1.55, 8.33, 23.07], [3.08, 8.27, 23.56], [0.56, 8.5, 24.38], [4.07, 7.31, 24.46], [3.74, 7.45, 26.0], [8.0, 1.3, 6.75], [6.86, 0.94, 7.67], [6.21, 4.46, 7.97], [6.18, 1.94, 8.75], [6.46, 3.45, 9.22], [7.99, 3.63, 9.69], [5.51, 3.79, 10.48], [8.94, 3.99, 10.95], [8.72, 0.57, 11.39], [8.6, 3.05, 12.21], [8.39, 1.51, 12.66], [6.86, 1.3, 13.11], [9.34, 1.17, 13.93], [5.92, 0.96, 14.38], [6.13, 4.38, 14.83], [6.26, 1.91, 15.64], [6.47, 3.44, 16.09], [8.0, 3.65, 16.54], [5.52, 3.78, 17.36], [8.94, 3.99, 17.8], [8.73, 0.57, 18.25], [8.6, 3.05, 19.07], [8.39, 1.51, 19.52], [6.9, 1.23, 20.05], [9.38, 1.19, 20.78], [5.92, 0.92, 21.31], [6.01, 4.32, 21.37], [6.22, 1.96, 22.52], [6.42, 3.55, 22.72], [7.94, 3.87, 23.1], [5.47, 4.03, 23.98], [8.79, 4.67, 24.25], [7.91, 4.62, 25.6], [8.0, 6.25, 6.75], [6.86, 5.9, 7.67], [6.21, 9.41, 7.97], [6.18, 6.89, 8.75], [6.46, 8.41, 9.22], [7.99, 8.59, 9.69], [5.51, 8.74, 10.48], [8.94, 8.94, 10.95], [8.72, 5.52, 11.39], [8.6, 8.0, 12.21], [8.39, 6.47, 12.66], [6.86, 6.26, 13.11], [9.34, 6.13, 13.93], [5.92, 5.92, 14.38], [6.13, 9.34, 14.83], [6.26, 6.86, 15.64], [6.47, 8.39, 16.09], [8.0, 8.6, 16.54], [5.52, 8.73, 17.36], [8.94, 8.94, 17.8], [8.73, 5.52, 18.25], [8.6, 8.0, 19.07], [8.39, 6.47, 19.52], [6.81, 6.24, 19.75], [9.28, 6.17, 20.8], [5.94, 5.9, 21.05], [6.13, 9.34, 21.91], [6.54, 6.75, 22.27], [6.56, 8.2, 22.99], [8.01, 8.53, 23.61], [5.52, 8.01, 24.2], [8.98, 7.68, 24.68], [9.09, 6.21, 23.89], [3.44, 1.08, 37.36], [4.43, 8.02, 37.85], [4.43, 8.03, 34.47], [3.44, 1.09, 34.26], [3.44, 1.12, 31.11], [4.44, 8.05, 31.22], [4.34, 8.12, 27.98], [3.4, 1.16, 27.73], [5.43, 5.05, 37.36], [6.42, 2.07, 37.85], [6.42, 2.08, 34.47], [5.42, 5.05, 34.26], [5.43, 5.04, 31.32], [6.4, 2.09, 31.15], [6.1, 3.18, 26.32], [5.5, 5.25, 28.31], [9.39, 3.06, 37.36], [0.47, 0.09, 37.85], [0.47, 0.1, 34.47], [9.39, 3.07, 34.26], [9.36, 3.05, 31.11], [0.48, 0.11, 31.08], [0.36, 9.72, 27.0], [9.41, 2.89, 27.9], [1.46, 7.03, 37.36], [2.45, 4.06, 37.85], [2.45, 4.06, 34.47], [1.46, 7.03, 34.26], [1.44, 7.06, 31.23], [2.44, 4.09, 31.08], [2.51, 4.16, 27.74], [1.33, 7.04, 28.09], [7.41, 9.01, 37.36], [8.4, 6.04, 37.85], [8.4, 6.04, 34.47], [7.41, 9.02, 34.26], [7.43, 9.07, 31.13], [8.39, 6.06, 31.08], [8.35, 6.17, 27.45], [7.31, 9.25, 27.9]], "largest_force_eV_per_A": 0.067}, "notes_on_the_results": {"warnings": ["The joined cell has rearranged, moving an atom of O in SiO₂ by 2.8 Å and an atom of Nd in NdTe by 2.0 Å, and another search could end elsewhere.", "Alone, the slab of SiO₂ has rearranged, moving an atom of O by 2.6 Å. Its bare levels are that slab's, and the work is measured against it.", "The method joins the film to the table's slab again only where under 0.5 J/m² of work is left, so this joined cell is the search's own, and may not be the lowest. A lower one would have a higher work, and could have another line-up and dipole.", "The comparison with measurements had each search's own bare slabs and joined cell, so it doesn't test a work that is found this way."]}, "run_times": ["structure search with the learned potential PET-MAD and D3 (172 atoms): 474 s on 16 vCPUs (Intel Xeon).", "r²SCAN+rVV10 potentials and edges of a bulk crystal in our DFT code (12 atoms): 4 s on 16 vCPUs (AMD EPYC).", "HSE06 band edges of a bulk crystal in our DFT code (12 atoms): 8 s on 16 vCPUs (AMD EPYC).", "r²SCAN+rVV10 relaxation of a slab in our DFT code, 5 runs (40 to 172 atoms): 65 to 635 s each on 16 vCPUs (AMD EPYC, Intel Xeon).", "r²SCAN+rVV10 single point of a slab in our DFT code, 5 runs (40 to 172 atoms): 165 to 306 s each on 16 vCPUs (AMD EPYC, Intel Xeon).", "r²SCAN+rVV10 single point of the table's slab in our DFT code (132 atoms): 222 s on 16 vCPUs (Intel Xeon).", "HSE06 band edges of SiO₂, at listed points and over the zone, in our DFT code (12 atoms): 13 s on 16 vCPUs (AMD EPYC)."]}